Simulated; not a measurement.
{"subject": "Diffusion of F as an interstitial along the Σ3 (112)[1-10] symmetric tilt boundary of RuAl (CsCl type)", "series": ["Interstitials diffusing along the Σ3 (112)[1-10] symmetric tilt boundary of RuAl (CsCl type), in which the moving element changes", "Diffusion of F as an interstitial along grain boundaries of RuAl (CsCl type), in which the boundary changes"], "method": "Plane-wave PAW r²SCAN, at a cutoff of 570 eV, with no spin–orbit coupling, zero-point energy, tunnelling or entropy. The periodic cell has 176 sites and one defect, 9.9 Å from its images. Its size is fixed, as are the atoms at its second boundary, 13.5 Å away. The perfect crystal's cell has 128 sites, and meshes that are about as dense. A learned potential proposed the defect's forms and the hops between them, some of several atoms at once, within about 4.5 Å of the boundary. An optimiser of ours then relaxed on r²SCAN's forces the forms that might be lowest, and the forms and saddles of the lowest routes, aiming at 0.03 eV/Å, on 4 k-points and with a Gaussian smearing of 0.25 eV. Those runs had no spin. Hops in which atoms pass from site to site in a ring round the cell, or that take an antisite about half its width from the rest of the defect, were left out. Each relaxed hop was traced from end to end, in steps that move no atom by more than about 1 Å, so a short one may have no points but its ends and its top. No frequencies were calculated. Each energy is a single point on 24 k-points, with a search for lower electronic states, extrapolated from a smearing of 0.15 eV. There the program solves a few k-points and interpolates to the rest, and the search's trials take a coarser mesh. The other methods are such single points on r²SCAN's deciding structures, on 24 k-points, scaled to their own volume of RuAl: PBEsol (510 eV, lengths × 0.9975) and RPBE (510 eV, lengths × 1.0131). Lengths, charges and moments are r²SCAN's. A route is a chain of hops that carries F on without end, at least partly along the named direction, and its migration barrier is its highest point over that defect's lowest form. Each migration barrier counts from the lowest state in its own cell, so where the boundary binds the mover it can have a higher one than the crystal and still carry more.", "known_errors": "In random cases without a gap, a second search, twice as hard and on another potential, changed the easiest direction's value by 0.03 eV on average (2% of the mean value), and by over 0.1 eV in 4 of 32, and the other direction's by 0.02 eV on average (1% of the mean value), and by over 0.1 eV in 3 of 32. In tests, mostly of metals' grain boundaries, a new search in a cell of about twice the area changed the easiest direction's value by 0.15 eV on average (8% of the mean value), and by over 0.1 eV in 7 of 12, and the other direction's by 0.13 eV on average (6% of the mean value), and by over 0.1 eV in 3 of 11. One ordered boundary or interface at 0 K isn't a real one, which is more disordered and has many routes.", "lab_check": "Too few measurements could be compared to pass or fail our migration barriers in conducting compounds. The mean error of r²SCAN was 1.56 eV for 3 loosely measured activation energies of guests in films of TiN (205% of their size, with all of ours too high). Such measurements disagree widely, and a film may have open gaps between its grains.", "clean_boundary": {"method": "r²SCAN", "crystal": "CsCl type", "sigma": 3, "disorientation_deg": 60.0, "energy_J_m2": 0.633, "excess_volume_A": 0.14, "work_of_separation_J_m2": 4.86, "roomiest_hole_radius_A": 1.87, "roomiest_hole_radius_in_the_bulk_A": 1.67, "repeat_in_coincidence_cells": 1, "found_by": "A search of 1,492 trials on interatomic potentials, ranked by the learned PET-MAD, varied the grains' slide, the boundary's number of atoms and its repeat, at the crystal's composition. r²SCAN relaxed the lowest candidates, and this is the lowest of those that ended soundly, or the simplest that ties with it."}, "in_the_perfect_crystal": [{"defect": "F as an interstitial", "searched": {"PET-MAD": {"starts": 23, "forms": 2, "paths": 60}, "r²SCAN": {"forms": 2, "paths": 11, "further_tops_looked_at": 5}}, "forms": [{"form": "A", "F": {"neighbours_A": {"Al": [1.89, 1.89], "Ru": [2.11, 2.11]}, "next_atom_beyond_those_A": 2.74, "Voronoi_volume_A3": 10.1, "Bader_charge_e": -0.96, "moment_muB": 0.0}, "over_the_lowest_form_eV": {"r²SCAN": 0.0}}, {"form": "B", "F": {"neighbours_A": {"Al": [1.85, 1.85], "Ru": [2.24, 2.26, 2.27, 2.29]}, "next_atom_beyond_those_A": 3.35, "Voronoi_volume_A3": 9.4, "Bader_charge_e": -0.96, "moment_muB": 0.0}, "over_the_lowest_form_eV": {"r²SCAN": 0.17}}], "main_hops": [{"hop": 1, "between_forms": ["A", "A"], "atoms_that_move_A": [["F", 2.98], ["Ru", 0.9]], "F_at_the_top": {"neighbours_A": {"Al": [1.87, 2.25, 2.28], "Ru": [2.09, 2.09]}, "next_atom_beyond_those_A": 2.63, "Voronoi_volume_A3": 10.2, "Bader_charge_e": -0.96, "moment_muB": 0.0}, "top_over_its_two_ends_eV": {"r²SCAN": [0.12, 0.12]}, "top_over_the_lowest_form_eV": {"r²SCAN": 0.12}}], "lowest_route_in_any_direction": {"hops_in_a_repeat": 2, "repeat_A": 2.98, "highest_hop": 1, "migration_barrier_eV": {"r²SCAN": 0.12, "PBEsol": 0.12, "RPBE": 0.1}}}], "at_the_boundary": [{"defect": "F as an interstitial", "searched": {"PET-MAD": {"starts": 80, "forms": 14, "paths": 252}, "r²SCAN": {"forms": 4, "paths": 9, "further_tops_looked_at": 10}}, "forms": [{"form": "A", "F": {"height_A": 0.0, "neighbours_A": {"Al": [1.76, 1.76]}, "next_atom_beyond_those_A": 2.31, "Voronoi_volume_A3": 10.3, "Bader_charge_e": -0.99, "moment_muB": 0.0}, "over_the_lowest_form_eV": {"r²SCAN": 0.0}}, {"form": "B", "F": {"height_A": 1.29, "neighbours_A": {"Al": [1.86, 1.87], "Ru": [2.06, 2.15]}, "next_atom_beyond_those_A": 2.69, "Voronoi_volume_A3": 10.3, "Bader_charge_e": -0.95, "moment_muB": 0.0}, "over_the_lowest_form_eV": {"r²SCAN": 1.16}}, {"form": "C", "F": {"height_A": 1.23, "neighbours_A": {"Al": [1.86, 1.94], "Ru": [2.09, 2.2, 2.37]}, "next_atom_beyond_those_A": 2.74, "Voronoi_volume_A3": 10.1, "Bader_charge_e": -0.94}, "over_the_lowest_form_eV": {"r²SCAN": 1.18}}], "main_hops": [{"hop": 1, "between_forms": ["A", "A"], "atoms_that_move_A": [["F", 4.22]], "F_at_the_top": {"height_A": 0.77, "neighbours_A": {"Al": [1.8, 2.36, 2.38], "Ru": [2.02, 2.15]}, "next_atom_beyond_those_A": 2.73, "Voronoi_volume_A3": 10.6, "Bader_charge_e": -0.94, "moment_muB": 0.0}, "top_over_its_two_ends_eV": {"r²SCAN": [1.03, 1.03]}, "top_over_the_lowest_form_eV": {"r²SCAN": 1.03}}, {"hop": 2, "between_forms": ["B", "C"], "atoms_that_move_A": [["F", 1.95]], "F_at_the_top": {"height_A": 1.24, "neighbours_A": {"Al": [1.78, 2.34, 2.36], "Ru": [2.03, 2.07]}, "next_atom_beyond_those_A": 2.89, "Voronoi_volume_A3": 10.3, "Bader_charge_e": -0.93, "moment_muB": 0.01}, "top_over_its_two_ends_eV": {"r²SCAN": [0.26, 0.24]}, "top_over_the_lowest_form_eV": {"r²SCAN": 1.41}}, {"hop": 3, "between_forms": ["B", "C"], "atoms_that_move_A": [["F", 4.24]], "F_at_the_top": {"height_A": 1.37, "neighbours_A": {"Al": [1.87, 2.08], "Ru": [2.08, 2.1]}, "next_atom_beyond_those_A": 2.56, "Voronoi_volume_A3": 10.4, "Bader_charge_e": -0.95, "moment_muB": 0.0}, "top_over_its_two_ends_eV": {"r²SCAN": [0.29, 0.27]}, "top_over_the_lowest_form_eV": {"r²SCAN": 1.45}}], "lowest_route_along_[1-10]": {"hops_in_a_repeat": 1, "repeat_A": {"[1-10]": 4.22, "[11-1]": 0.0}, "highest_hop": 1, "migration_barrier_eV": {"r²SCAN": 1.03, "PBEsol": 0.83, "RPBE": 0.84}}, "lowest_route_along_[11-1]": {"hops_in_a_repeat": 2, "repeat_A": {"[1-10]": 0.0, "[11-1]": 5.17}, "highest_hop": 3, "migration_barrier_eV": {"r²SCAN": 1.45, "PBEsol": 1.25, "RPBE": 1.24}}}], "result": {"in the perfect crystal": {"migration_barrier_eV": {"r²SCAN": 0.12, "PBEsol": 0.12, "RPBE": 0.1}}, "along [1-10]": {"migration_barrier_eV": {"r²SCAN": 1.03, "PBEsol": 0.83, "RPBE": 0.84}}, "along [11-1]": {"migration_barrier_eV": {"r²SCAN": 1.45, "PBEsol": 1.25, "RPBE": 1.24}}, "segregation_energy_eV_negative_if_bound": {"r²SCAN": -1.39, "PBEsol": -1.29, "RPBE": -1.27}, "easiest_top_over_the_lowest_state_in_the_perfect_crystal_eV": {"r²SCAN": -0.37, "PBEsol": -0.47, "RPBE": -0.43}, "easiest_direction_less_the_perfect_crystal_eV": {"r²SCAN": 0.91, "PBEsol": 0.71, "RPBE": 0.74}, "agreement": "The methods agree on the sign. In r²SCAN, PBEsol and RPBE the migration barrier is higher along the boundary. They span 0.20 eV, or 22% of the largest.", "with_the_segregation_energy_counted": {"about": "That difference plus the segregation energy is the change in the activation energy of the flux that this defect carries, while it's dilute and in equilibrium with the perfect crystal. A strongly bound one soon fills its sites, and then gains less. Another defect may carry more.", "easiest_direction_less_the_perfect_crystal_eV": {"r²SCAN": -0.49, "PBEsol": -0.58, "RPBE": -0.53}, "agreement": "The methods agree on the sign. In r²SCAN, PBEsol and RPBE that flux has a lower activation energy along the boundary. They span 0.09 eV, or 16% of the largest."}, "log10_rates": {"about": "The common logarithm of (kT/h) exp(−E/kT), per second, with that migration barrier as E. The prefactor is assumed, and entropies and correlation are left out, so it may be off by a few powers of ten. It's for a defect that is already there.", "at_100_C": {"easiest direction": {"r²SCAN": -1.0, "PBEsol": 1.7, "RPBE": 1.5, "spread": 2.7}, "perfect crystal": {"r²SCAN": 11.3, "PBEsol": 11.3, "RPBE": 11.5, "spread": 0.2}}, "at_400_C": {"easiest direction": {"r²SCAN": 5.4, "PBEsol": 6.9, "RPBE": 6.9, "spread": 1.5}, "perfect crystal": {"r²SCAN": 12.2, "PBEsol": 12.2, "RPBE": 12.4, "spread": 0.2}}}}, "structures": {"of": "F as an interstitial, at the boundary, relaxed in r²SCAN", "cell_A": [[8.4373, 5.1668, 0.0], [-8.4373, 5.1668, 0.0], [0.0, 0.0, 27.0687]], "boundary_at_z_A": 13.53, "symbols": "Al Ru Ru Al Al Ru Al Ru Ru Al Al Ru Al Ru Ru Al Al Ru Al Ru Ru Al Al Ru Ru Al Ru Al Al Ru Ru Al Al Ru Ru Al Al Ru Al Ru Al Ru Al Ru Ru Al Ru Al Ru Al Al Ru Ru Al Al Ru Ru Al Al Ru Al Ru Ru Al Ru Al Al Ru Ru Al Al Ru Ru Al Al Ru Al Ru Al Ru Al Ru Ru Al Ru Al Ru Al Al Ru Ru Al Al Ru Ru Al Al Ru Al Ru Ru Al Ru Al Al Ru Ru Al Al Ru Ru Al Al Ru Al Ru Al Ru Al Ru Ru Al Ru Al Ru Al Al Ru Ru Al Al Ru Ru Al Al Ru Al Ru Ru Al Ru Al Al Ru Ru Al Al Ru Ru Al Al Ru Al Ru Al Ru Al Ru Ru Al Ru Al Ru Al Al Ru Ru Al Al Ru Ru Al Al Ru Al Ru F", "lowest_form_A": [[-3.16, 6.12, 0.0], [-3.16, 8.68, 0.0], [-1.06, 10.3, 1.26], [-1.06, 7.74, 1.36], [-1.06, 7.74, 25.71], [-1.06, 10.3, 25.81], [1.06, 0.95, 0.0], [1.06, 3.52, 0.0], [3.16, 5.14, 1.26], [3.16, 2.57, 1.36], [3.16, 2.57, 25.71], [3.16, 5.14, 25.81], [1.06, 6.12, 0.0], [1.06, 8.68, 0.0], [3.16, 10.3, 1.26], [3.16, 7.74, 1.36], [3.16, 7.74, 25.71], [3.16, 10.3, 25.81], [5.27, 6.12, 0.0], [5.27, 8.68, 0.0], [7.38, 10.3, 1.26], [7.38, 7.74, 1.36], [7.38, 7.74, 25.71], [7.38, 10.3, 25.81], [-3.16, 6.85, 2.45], [-3.16, 9.44, 2.51], [-1.06, 8.62, 3.73], [-1.06, 6.04, 3.74], [-3.16, 7.74, 4.91], [-3.16, 10.33, 4.92], [-1.05, 6.91, 6.16], [-1.05, 9.49, 6.15], [-3.16, 6.02, 7.35], [-3.16, 8.6, 7.35], [-1.06, 5.18, 8.59], [-1.05, 7.77, 8.6], [-3.14, 9.48, 9.77], [-3.16, 6.9, 9.78], [-1.06, 6.08, 11.01], [-1.05, 8.66, 11.06], [-3.13, 7.77, 12.16], [-3.17, 5.21, 12.26], [-1.07, 9.36, 13.53], [-1.05, 6.82, 13.53], [-3.17, 5.22, 14.8], [-3.13, 7.77, 14.9], [-1.05, 8.66, 16.0], [-1.06, 6.08, 16.06], [-3.16, 6.9, 17.28], [-3.14, 9.48, 17.3], [-1.06, 7.77, 18.47], [-1.06, 5.18, 18.48], [-3.16, 8.61, 19.72], [-3.16, 6.02, 19.72], [-1.06, 9.49, 20.91], [-1.05, 6.91, 20.91], [-3.17, 10.33, 22.15], [-3.16, 7.74, 22.16], [-1.06, 6.04, 23.33], [-1.06, 8.62, 23.34], [-3.16, 9.43, 24.56], [-3.16, 6.85, 24.62], [1.05, 1.68, 2.45], [1.05, 4.27, 2.51], [3.16, 3.46, 3.73], [3.16, 0.88, 3.74], [1.05, 2.57, 4.91], [1.05, 5.16, 4.92], [3.17, 1.74, 6.15], [3.16, 4.33, 6.16], [1.06, 0.84, 7.32], [1.06, 3.43, 7.34], [3.16, 0.02, 8.58], [3.17, 2.61, 8.59], [1.06, 4.33, 9.73], [1.06, 1.7, 9.74], [3.16, 0.91, 11.0], [3.21, 3.5, 11.05], [1.06, 2.76, 11.85], [1.05, -0.05, 12.25], [3.21, 4.26, 13.53], [3.29, 1.62, 13.53], [1.05, -0.05, 14.82], [1.06, 2.77, 15.21], [3.22, 3.5, 16.01], [3.16, 0.91, 16.07], [1.05, 1.7, 17.33], [1.06, 4.34, 17.34], [3.17, 2.61, 18.48], [3.16, 0.02, 18.49], [1.05, 3.43, 19.72], [1.06, 0.84, 19.75], [3.16, 4.33, 20.91], [3.17, 1.74, 20.92], [1.05, 5.16, 22.15], [1.05, 2.57, 22.16], [3.16, 0.88, 23.33], [3.16, 3.46, 23.34], [1.05, 4.27, 24.56], [1.05, 1.68, 24.62], [1.05, 6.84, 2.45], [1.05, 9.43, 2.51], [3.16, 8.62, 3.73], [3.16, 6.04, 3.74], [1.05, 7.74, 4.91], [1.05, 10.33, 4.91], [3.16, 6.91, 6.16], [3.16, 9.49, 6.15], [1.05, 6.01, 7.35], [1.06, 8.6, 7.34], [3.17, 5.18, 8.59], [3.17, 7.77, 8.6], [1.06, 9.45, 9.76], [1.06, 6.89, 9.78], [3.17, 6.08, 11.01], [3.16, 8.66, 11.06], [1.05, 7.76, 12.16], [1.05, 5.23, 12.27], [3.18, 9.36, 13.53], [3.16, 6.83, 13.53], [1.05, 5.23, 14.8], [1.06, 7.76, 14.9], [3.16, 8.66, 16.0], [3.17, 6.08, 16.06], [1.06, 6.9, 17.29], [1.06, 9.46, 17.31], [3.16, 7.77, 18.47], [3.17, 5.18, 18.48], [1.05, 8.6, 19.72], [1.06, 6.02, 19.72], [3.16, 9.49, 20.91], [3.16, 6.91, 20.91], [1.05, 10.33, 22.16], [1.05, 7.74, 22.16], [3.16, 6.04, 23.33], [3.16, 8.62, 23.34], [1.05, 9.43, 24.56], [1.05, 6.84, 24.62], [5.27, 6.85, 2.45], [5.27, 9.44, 2.51], [7.38, 8.62, 3.73], [7.38, 6.04, 3.74], [5.27, 7.74, 4.91], [5.27, 10.33, 4.92], [7.38, 6.91, 6.15], [7.38, 9.49, 6.16], [5.28, 6.02, 7.35], [5.27, 8.6, 7.35], [7.39, 5.18, 8.58], [7.38, 7.77, 8.59], [5.25, 9.48, 9.77], [5.27, 6.9, 9.78], [7.39, 6.07, 11.0], [7.34, 8.66, 11.06], [5.24, 7.77, 12.16], [5.28, 5.21, 12.26], [7.33, 9.43, 13.53], [7.25, 6.79, 13.53], [5.28, 5.21, 14.8], [5.24, 7.77, 14.9], [7.34, 8.67, 16.01], [7.39, 6.08, 16.07], [5.27, 6.9, 17.28], [5.25, 9.48, 17.3], [7.37, 7.78, 18.48], [7.39, 5.18, 18.49], [5.27, 8.61, 19.72], [5.28, 6.02, 19.72], [7.38, 9.49, 20.91], [7.38, 6.91, 20.92], [5.27, 10.33, 22.15], [5.27, 7.74, 22.16], [7.38, 6.04, 23.33], [7.38, 8.62, 23.34], [5.27, 9.43, 24.56], [5.27, 6.85, 24.62], [1.04, 2.23, 13.54]], "top_of_the_easiest_route_A": [[-3.16, 6.12, 0.0], [-3.16, 8.68, 0.0], [-1.06, 10.3, 1.26], [-1.06, 7.74, 1.36], [-1.06, 7.74, 25.71], [-1.06, 10.3, 25.81], [1.06, 0.95, 0.0], [1.06, 3.52, 0.0], [3.16, 5.14, 1.26], [3.16, 2.57, 1.36], [3.16, 2.57, 25.71], [3.16, 5.14, 25.81], [1.06, 6.12, 0.0], [1.06, 8.68, 0.0], [3.16, 10.3, 1.26], [3.16, 7.74, 1.36], [3.16, 7.74, 25.71], [3.16, 10.3, 25.81], [5.27, 6.12, 0.0], [5.27, 8.68, 0.0], [7.38, 10.3, 1.26], [7.38, 7.74, 1.36], [7.38, 7.74, 25.71], [7.38, 10.3, 25.81], [-3.16, 6.84, 2.45], [-3.16, 9.43, 2.51], [-1.06, 8.61, 3.73], [-1.05, 6.03, 3.73], [-3.16, 7.72, 4.91], [-3.16, 10.31, 4.92], [-1.05, 6.89, 6.15], [-1.05, 9.47, 6.15], [-3.15, 5.99, 7.32], [-3.16, 8.58, 7.35], [-1.05, 5.15, 8.58], [-1.03, 7.74, 8.58], [-3.16, 9.43, 9.77], [-3.14, 6.86, 9.74], [-1.05, 6.05, 11.0], [-1.03, 8.64, 11.04], [-3.1, 7.74, 12.11], [-3.16, 5.17, 12.24], [-1.06, 9.4, 13.54], [-1.06, 6.82, 13.54], [-3.19, 5.29, 14.77], [-3.02, 7.84, 14.98], [-0.98, 8.7, 16.02], [-1.05, 6.1, 16.08], [-3.19, 6.95, 17.29], [-3.07, 9.53, 17.32], [-1.05, 7.81, 18.48], [-1.09, 5.22, 18.5], [-3.15, 8.64, 19.74], [-3.18, 6.06, 19.74], [-1.05, 9.52, 20.92], [-1.06, 6.94, 20.92], [-3.17, 10.35, 22.15], [-3.16, 7.76, 22.17], [-1.06, 6.06, 23.34], [-1.05, 8.64, 23.35], [-3.16, 9.44, 24.56], [-3.16, 6.86, 24.62], [1.05, 1.67, 2.45], [1.05, 4.26, 2.51], [3.16, 3.44, 3.73], [3.16, 0.86, 3.73], [1.05, 2.56, 4.91], [1.06, 5.14, 4.92], [3.16, 1.71, 6.14], [3.16, 4.3, 6.16], [1.04, 0.82, 7.32], [1.05, 3.41, 7.34], [3.16, -0.04, 8.5], [3.16, 2.56, 8.56], [1.06, 4.27, 9.77], [1.03, 1.69, 9.74], [3.17, 0.84, 10.77], [3.16, 3.4, 11.04], [1.0, 2.58, 12.11], [1.05, -0.0, 12.24], [3.16, 4.45, 13.34], [3.16, 1.27, 13.14], [1.08, 0.12, 14.77], [0.91, 2.67, 14.98], [3.16, 3.65, 16.33], [3.16, 0.88, 16.11], [1.08, 1.78, 17.29], [0.96, 4.36, 17.32], [3.16, 2.59, 18.59], [3.16, 0.03, 18.51], [1.04, 3.47, 19.74], [1.07, 0.89, 19.74], [3.16, 4.34, 20.92], [3.16, 1.76, 20.96], [1.05, 5.18, 22.15], [1.05, 2.59, 22.17], [3.16, 0.88, 23.35], [3.16, 3.47, 23.35], [1.05, 4.28, 24.56], [1.05, 1.69, 24.62], [1.05, 6.84, 2.45], [1.05, 9.43, 2.5], [3.16, 8.6, 3.72], [3.16, 6.03, 3.74], [1.06, 7.72, 4.9], [1.05, 10.31, 4.91], [3.16, 6.88, 6.16], [3.16, 9.46, 6.11], [1.06, 5.99, 7.35], [1.06, 8.57, 7.33], [3.16, 5.14, 8.58], [3.16, 7.73, 8.6], [1.07, 9.43, 9.74], [1.06, 6.85, 9.78], [3.17, 6.03, 11.0], [3.16, 8.63, 11.07], [1.05, 7.71, 12.17], [1.03, 5.15, 12.24], [3.16, 9.25, 13.6], [3.16, 6.85, 13.54], [1.06, 5.21, 14.84], [1.06, 7.79, 14.9], [3.16, 8.68, 16.03], [3.16, 6.16, 16.04], [1.06, 6.93, 17.3], [1.08, 9.52, 17.29], [3.16, 7.79, 18.49], [3.16, 5.2, 18.48], [1.06, 8.63, 19.72], [1.05, 6.05, 19.73], [3.16, 9.51, 20.93], [3.16, 6.92, 20.92], [1.05, 10.35, 22.16], [1.05, 7.76, 22.16], [3.16, 6.05, 23.34], [3.16, 8.63, 23.35], [1.06, 9.44, 24.56], [1.05, 6.86, 24.62], [5.27, 6.84, 2.45], [5.27, 9.43, 2.5], [7.38, 8.61, 3.73], [7.38, 6.03, 3.73], [5.27, 7.72, 4.9], [5.28, 10.31, 4.91], [7.38, 6.89, 6.15], [7.38, 9.47, 6.15], [5.27, 5.99, 7.35], [5.27, 8.57, 7.34], [7.38, 5.15, 8.58], [7.36, 7.74, 8.58], [5.26, 9.43, 9.74], [5.27, 6.85, 9.78], [7.38, 6.05, 11.0], [7.36, 8.64, 11.04], [5.28, 7.72, 12.16], [5.3, 5.15, 12.24], [7.38, 9.4, 13.53], [7.39, 6.82, 13.54], [5.26, 5.21, 14.84], [5.26, 7.79, 14.9], [7.31, 8.7, 16.02], [7.38, 6.1, 16.08], [5.27, 6.93, 17.3], [5.25, 9.52, 17.29], [7.38, 7.81, 18.48], [7.42, 5.22, 18.5], [5.27, 8.64, 19.72], [5.28, 6.05, 19.72], [7.37, 9.52, 20.92], [7.38, 6.94, 20.92], [5.27, 10.35, 22.16], [5.27, 7.76, 22.16], [7.38, 6.06, 23.33], [7.38, 8.64, 23.35], [5.27, 9.44, 24.56], [5.27, 6.86, 24.62], [3.16, 2.93, 14.3]]}, "run_times": ["search for forms and paths on the learned potential PET-MAD (177 atoms): 1,846 s on 16 vCPUs (AMD EPYC).", "r²SCAN relaxations of forms, paths and saddles in the DFT code, 22 runs (177 atoms): 45 to 2,835 s each on 16 vCPUs (AMD EPYC, AMD EPYC 9755, Intel Xeon, Intel Xeon 6975P-C, Intel Xeon Platinum 8259CL, Intel Xeon Platinum 8488C).", "search for forms and paths on the learned potential PET-MAD, 23 runs (129 to 177 atoms): 3 to 1,997 s each on 8 vCPUs (AMD EPYC, Intel Xeon).", "r²SCAN single point, with a search for lower electronic states, in the DFT code, 9 runs (129 to 177 atoms): 78 to 182 s each on one H100.", "PBEsol stresses of the perfect crystal, for its lattice, in the DFT code (2 atoms): 5 s on 16 vCPUs (AMD EPYC).", "PBEsol single point, with a search for lower electronic states, in the DFT code, 7 runs (129 to 177 atoms): 24 to 36 s each on one H100.", "RPBE stresses of the perfect crystal, for its lattice, in the DFT code (2 atoms): 5 s on 16 vCPUs (AMD EPYC).", "RPBE single point, with a search for lower electronic states, in the DFT code, 7 runs (129 to 177 atoms): 24 to 30 s each on one H100.", "r²SCAN single point, with a search for lower electronic states, in the DFT code, 2 runs (128 to 176 atoms): 607 to 10,441 s each on 16 vCPUs (Intel Xeon).", "r²SCAN relaxations of forms, paths and saddles in the DFT code, 24 runs (129 atoms): 36 to 2,987 s each on 8 vCPUs (AMD EPYC, AMD EPYC 9755, Intel Xeon, Intel Xeon 6975P-C).", "PBEsol single point, with a search for lower electronic states, in the DFT code (128 atoms): 121 s on 16 vCPUs (AMD EPYC).", "RPBE single point, with a search for lower electronic states, in the DFT code (128 atoms): 146 s on 16 vCPUs (AMD EPYC)."]}